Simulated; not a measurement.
{"series": "On ZnF₂(110), one Zn atom takes one PMe₃ after another", "what_changes": "their number", "about": "These values are gathered from the members' own records, and the series may have further members that aren't given here. A pair of members is compared in the methods that have both. The methods disagree on it if two put it in opposite orders, each by more than any stated margin, and it's otherwise too close to tell if one is within that margin. Signs are counted likewise. A percentage is null where the mean size is within the margin. Agreement between methods doesn't show that they're right.", "quantities": [{"quantity": "the energy to take up the last ligand, in eV", "methods_and_checks": ["A model of a step in thermal atomic layer etching. Materials and reagents are varied systematically, so this pair needn't be a known or workable etch. Each value is the energy of its equation's right side less the left, so a large positive one is a very unfavourable step. What isn't in square brackets is a gas. Each gas is the one written molecule, though some would condense or form dimers, as those of Al and Ga do strongly. Plane-wave PAW DFT, with no zero-point terms. Learned potentials proposed the structures, r²SCAN+rVV10 converged them, and any other method is a single point on those. RPBE has no dispersion term, so can put a state that dispersion binds, as it does a large adsorbed molecule, far too high. This sort of step hasn't been checked against measurements on surfaces. With two or more ligands on the atom, one search alone can miss a far lower form. "], "members": [{"member": "1", "note": "[surface] + PMe₃ → [Zn with 1 PMe₃]. PMe₃ is trimethylphosphine.", "r²SCAN+rVV10": -1.99, "HSE06-D3(BJ)": -1.9, "rev-vdW-DF2": -1.77, "RPBE": -0.79, "ωB97M-V": -1.85}, {"member": "2", "note": "[Zn with 1 PMe₃] + PMe₃ → [Zn with 2 PMe₃]. PMe₃ is trimethylphosphine. By a learned potential, the surface with 2 PMe₃ on its Zn atom is metastable by about 1.8 eV.", "r²SCAN+rVV10": -0.12, "HSE06-D3(BJ)": -0.18, "rev-vdW-DF2": -0.22, "ωB97M-V": -0.15}]}, {"quantity": "the energy for the atom to leave with its ligands, in eV", "methods_and_checks": ["A model of a step in thermal atomic layer etching. Materials and reagents are varied systematically, so this pair needn't be a known or workable etch. Each value is the energy of its equation's right side less the left, so a large positive one is a very unfavourable step. What isn't in square brackets is a gas. Each gas is the one written molecule, though some would condense or form dimers, as those of Al and Ga do strongly. Plane-wave PAW DFT, with no zero-point terms. Learned potentials proposed the structures, r²SCAN+rVV10 converged them, and any other method is a single point on those. RPBE has no dispersion term, so can put a state that dispersion binds, as it does a large adsorbed molecule, far too high. This sort of step hasn't been checked against measurements on surfaces. With two or more ligands on the atom, one search alone can miss a far lower form. "], "members": [{"member": "1", "note": "[Zn with 1 PMe₃] → [vacancy] + ZnF₂(PMe₃). In r²SCAN+rVV10 the vacancy can heal by 0.7 eV.", "r²SCAN+rVV10": 4.89, "HSE06-D3(BJ)": 4.42, "rev-vdW-DF2": 3.93, "RPBE": 1.9, "ωB97M-V": 4.71}, {"member": "2", "note": "[Zn with 2 PMe₃] → [vacancy] + ZnF₂(PMe₃)₂. By a learned potential, the surface with 2 PMe₃ on its Zn atom is metastable by about 1.8 eV. In r²SCAN+rVV10 the vacancy can heal by 0.7 eV.", "r²SCAN+rVV10": 4.02, "HSE06-D3(BJ)": 3.71, "rev-vdW-DF2": 3.34, "ωB97M-V": 4.01}]}, {"quantity": "the energy of the whole removal from this site, in eV", "methods_and_checks": ["A model of a step in thermal atomic layer etching. Materials and reagents are varied systematically, so this pair needn't be a known or workable etch. Each value is the energy of its equation's right side less the left, so a large positive one is a very unfavourable step. What isn't in square brackets is a gas. Each gas is the one written molecule, though some would condense or form dimers, as those of Al and Ga do strongly. Plane-wave PAW DFT, with no zero-point terms. Learned potentials proposed the structures, r²SCAN+rVV10 converged them, and any other method is a single point on those. RPBE has no dispersion term, so can put a state that dispersion binds, as it does a large adsorbed molecule, far too high. This sort of step hasn't been checked against measurements on surfaces. With two or more ligands on the atom, one search alone can miss a far lower form. "], "members": [{"member": "1", "note": "[surface] + PMe₃ → [vacancy] + ZnF₂(PMe₃). In r²SCAN+rVV10 the vacancy can heal by 0.7 eV.", "r²SCAN+rVV10": 2.9, "HSE06-D3(BJ)": 2.52, "rev-vdW-DF2": 2.16, "RPBE": 1.11, "ωB97M-V": 2.86}, {"member": "2", "note": "[surface] + 2 PMe₃ → [vacancy] + ZnF₂(PMe₃)₂. In r²SCAN+rVV10 the vacancy can heal by 0.7 eV.", "r²SCAN+rVV10": 1.9, "HSE06-D3(BJ)": 1.63, "rev-vdW-DF2": 1.35, "RPBE": 0.63, "ωB97M-V": 2.01}], "agreement": {"margin": 0.03, "all methods but RPBE": {"on_each_member's_sign": {"agree": 2, "disagree": 0}, "on_each_pair's_order": {"agree": 1, "disagree": 0}}, "all methods": {"on_each_member's_sign": {"agree": 2, "disagree": 0}, "on_each_pair's_order": {"agree": 1, "disagree": 0}}, "HSE06-D3(BJ) against r²SCAN+rVV10": {"on_each_member's_sign": {"agree": 2, "disagree": 0}, "on_each_pair's_order": {"agree": 1, "disagree": 0}, "mean_difference": -0.325, "mean_absolute_difference_as_percent_of_the_mean_size": 13.5, "mean_absolute_difference_in_changes_between_members_as_percent_of_their_mean_size": 11.0}, "rev-vdW-DF2 against r²SCAN+rVV10": {"on_each_member's_sign": {"agree": 2, "disagree": 0}, "on_each_pair's_order": {"agree": 1, "disagree": 0}, "mean_difference": -0.645, "mean_absolute_difference_as_percent_of_the_mean_size": 26.9, "mean_absolute_difference_in_changes_between_members_as_percent_of_their_mean_size": 19.0}, "ωB97M-V against r²SCAN+rVV10": {"on_each_member's_sign": {"agree": 2, "disagree": 0}, "on_each_pair's_order": {"agree": 1, "disagree": 0}, "mean_difference": 0.035, "mean_absolute_difference_as_percent_of_the_mean_size": 3.1, "mean_absolute_difference_in_changes_between_members_as_percent_of_their_mean_size": 15.0}, "RPBE against r²SCAN+rVV10": {"on_each_member's_sign": {"agree": 2, "disagree": 0}, "on_each_pair's_order": {"agree": 1, "disagree": 0}, "mean_difference": -1.53, "mean_absolute_difference_as_percent_of_the_mean_size": 63.7, "mean_absolute_difference_in_changes_between_members_as_percent_of_their_mean_size": 52.0}}}, {"quantity": "the energy of the whole removal from the bulk crystal, in eV", "methods_and_checks": ["A model of a step in thermal atomic layer etching. Materials and reagents are varied systematically, so this pair needn't be a known or workable etch. Each value is the energy of its equation's right side less the left, so a large positive one is a very unfavourable step. What isn't in square brackets is a gas. Each gas is the one written molecule, though some would condense or form dimers, as those of Al and Ga do strongly. Plane-wave PAW DFT, with no zero-point terms. Learned potentials proposed the structures, r²SCAN+rVV10 converged them, and any other method is a single point on those. RPBE has no dispersion term, so can put a state that dispersion binds, as it does a large adsorbed molecule, far too high. This sort of step hasn't been checked against measurements on surfaces. With two or more ligands on the atom, one search alone can miss a far lower form. "], "members": [{"member": "1", "note": "[Zn's share of the crystal] + PMe₃ → ZnF₂(PMe₃).", "r²SCAN+rVV10": 1.72, "HSE06-D3(BJ)": 1.51, "rev-vdW-DF2": 1.23, "RPBE": 0.56, "ωB97M-V": 1.73}, {"member": "2", "note": "[Zn's share of the crystal] + 2 PMe₃ → ZnF₂(PMe₃)₂.", "r²SCAN+rVV10": 0.73, "HSE06-D3(BJ)": 0.62, "rev-vdW-DF2": 0.42, "RPBE": 0.07, "ωB97M-V": 0.89}], "agreement": {"margin": 0.03, "all methods but RPBE": {"on_each_member's_sign": {"agree": 2, "disagree": 0}, "on_each_pair's_order": {"agree": 1, "disagree": 0}}, "all methods": {"on_each_member's_sign": {"agree": 2, "disagree": 0}, "on_each_pair's_order": {"agree": 1, "disagree": 0}}, "HSE06-D3(BJ) against r²SCAN+rVV10": {"on_each_member's_sign": {"agree": 2, "disagree": 0}, "on_each_pair's_order": {"agree": 1, "disagree": 0}, "mean_difference": -0.16, "mean_absolute_difference_as_percent_of_the_mean_size": 13.1, "mean_absolute_difference_in_changes_between_members_as_percent_of_their_mean_size": 10.1}, "rev-vdW-DF2 against r²SCAN+rVV10": {"on_each_member's_sign": {"agree": 2, "disagree": 0}, "on_each_pair's_order": {"agree": 1, "disagree": 0}, "mean_difference": -0.4, "mean_absolute_difference_as_percent_of_the_mean_size": 32.7, "mean_absolute_difference_in_changes_between_members_as_percent_of_their_mean_size": 18.2}, "ωB97M-V against r²SCAN+rVV10": {"on_each_member's_sign": {"agree": 2, "disagree": 0}, "on_each_pair's_order": {"agree": 1, "disagree": 0}, "mean_difference": 0.085, "mean_absolute_difference_as_percent_of_the_mean_size": 6.9, "mean_absolute_difference_in_changes_between_members_as_percent_of_their_mean_size": 15.2}, "RPBE against r²SCAN+rVV10": {"on_each_member's_sign": {"agree": 2, "disagree": 0}, "on_each_pair's_order": {"agree": 1, "disagree": 0}, "mean_difference": -0.91, "mean_absolute_difference_as_percent_of_the_mean_size": 74.3, "mean_absolute_difference_in_changes_between_members_as_percent_of_their_mean_size": 50.5}}}]}